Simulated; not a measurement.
{"film": "amorphous In–Ga–Zn oxide (In:Ga:Zn = 4:1:1)", "defect": "one Cl in place of an O", "series": "Cl atoms in place of O in amorphous In–Ga–Zn oxide (In:Ga:Zn = 4:1:1), from site to site", "method": "Plane-wave PAW DFT in our DFT code, at the one k-point (¼, ¼, ¼) and at the film's own fixed lattice. r²SCAN found the structures, with the middle of a smooth cutoff at 330 eV in the searches and then at 540 eV. HSE06, DD-PBE0 and HISS are single points at those structures, at 510 eV. DD-PBE0 has 1/ε∞ = 0.257 of exact exchange, by the film's calculated ε∞, and HISS is a double range-separated hybrid. An even number of electrons was relaxed without spin, and then tested for a lower magnetic state in r²SCAN, but not in the hybrids. \"HSE06, relaxed\" is no single point, but has each structure converged again in HSE06. At each charge DFT relaxed starting structures about the site. Where a first round of those gave a form of the wanted sort, with an even number of electrons, a learned potential proposed more. The lowest form of that sort was taken, which needn't be the lowest in the cell. Where hops were searched, it then settled, step by step, into any lower minimum that it reaches with its charge kept, either over less than 0.2 eV or, if that minimum is no hop away, by a way no higher than its lowest hop. The film wasn't annealed about it. At +1 it's the ion Cl⁻ at the chosen O's site, or within 2.5 Å of it. At −1, r²SCAN searched for a form that traps two further electrons on metals, of which one lies within 4.2 Å of that site or of the ion. Where there is none, or the level (+1/−1) lies over the conduction edge, it's a shallow donor as far as this search shows, and any such trap is at most metastable. Its starts had the ion at or beside its site, so that form and level are for an ion that has had no time to diffuse away. Parting into a neutral vacancy and a distant ion is often lower, and is estimated apart, where both were calculated. That adds the vacancy's formation energy to that of the added ion that is its cell's lowest in r²SCAN, with no interaction or barrier. Charge 0 wasn't searched, since all three traps of one electron that we tested gave it to the band in a larger cell. A hop moves the defect by over 1.5 Å, or changes which anions are bonded to each other. It keeps its charge all the way, and in r²SCAN has a barrier back of at least 0.15 eV. Ways on which the charge leaves for a band weren't aimed at, and don't count. A move of under 2.5 Å counts only if the ion both loses a metal and gains one. Changing places with an O was hardly searched. A hop may only cross the void that it's in, and leaving that can take several times as much, so the lowest doesn't show how mobile it is. Its hops were aimed at places between the film's atoms. Most leave its own site vacant, though an O may move in. Those by way of a second vacancy, which may be far lower, weren't searched. A hop's barrier is r²SCAN's highest saddle over the start, with no zero-point energy or correction for images. Where it has several, those within 0.1 eV of that one were tested too, and some lower ones, as where its prefactor is large. Its rate adds the waiting time over any of them that lengthens the wait by a quarter or more in some method. An untested one may still be the slowest. A rate is along that one way, and counts no time in any minimum but the start. A hop's end may fall further. A single hop may be undone, so these aren't the activation energies of diffusion. Climbing-image nudged elastic bands (NEBs) ran towards the likeliest neighbouring minima. A saddle was sought at each hump, and any that converged was relaxed down both sides, until saddles, or NEBs with no hump, joined the two ends, or a few rounds had run. The lowest hops found are given, with each sort of end in turn. Rates are from harmonic transition-state theory with quantum modes and no thermal expansion, times Skodje and Truhlar's tunnelling factor for a parabolic barrier. A prefactor is one saddle's rate divided by exp(−barrier/kT), so it includes the zero-point energy, which the barrier leaves out. Every method's rate has r²SCAN's prefactor, in which any other mode within 15 cm⁻¹ of zero counts as 15. The modes are the whole cell's, at the lower cutoff. Structures and charges are r²SCAN's. A way that was still unjoined after a few rounds of NEBs was dropped, unless those put it under every joined hop, in which case more were run. In, Ga and Zn count as bonded to O, F or N within 2.65, 2.35 and 2.5 Å, and to Cl within 0.35 more. Two anions are bonded within 2.1 Å, or 2.3 with Cl. A metal's count of O leaves out an added O₂. Its bond to O is broken or made if it passes that length by 0.15 Å on both sides.", "film's_making": "The film is modelled by 7 cubic, periodic and stoichiometric cells of 174 atoms, with no surface and no hydrogen of their own. A learned potential cooled each from a melt, at 10 K/ps from 1,900 to 700 K, at no pressure. 1 more of this film's cells was dropped for beginning to crystallise. r²SCAN relaxed the cells to zero pressure, though a cube keeps a shear stress of about 1 GPa, and aged them: it put a vacancy (neutral, and +2) or a proton at each O, or a hydride beside each metal atom, relaxed, undid that and relaxed again, and kept any form that was over 0.04 eV lower with no O–O or metal–metal bond. A wider search can still find lower ones. A sputtered or ALD film isn't made so, and its structure may differ.", "known_errors": "At 14 sites of seven such defects in two compositions, r²SCAN's search was repeated with about twice the starts and paths. Two, of F and Cl in an O's place, found lower starts and hadn't ended. Of the others' 14 lowest barriers, eight stayed within 0.05 eV, and six fell, by 3 to 23%, so a lower hop is often missed. Converged again in cells four times as large, in r²SCAN at the lower cutoff, 13 barriers moved by 0.06 eV (root mean square; 4% of their mean), and one of them by about 20%. Another, which moves 26 atoms, didn't converge there. At the same structures, 94 r²SCAN barriers, none of them O₂'s, differed in VASP by 0.05 eV (root mean square; 4% of their mean), and the oxide ion's by 9%. Against the RPA at the same structures, 131 barriers of F, Cl, N₂ and the oxide ion differed by 8% in r²SCAN, 4% in HSE06, 5% in DD-PBE0 and 14% in HISS (root mean squares, over their mean of 1.3 eV). These defects' prefactors weren't tested, and nor was the harmonic approximation.", "lab_check": "We know of no measured barrier or rate that is surely this defect's, so these values are unchecked.", "cell": {"atoms": "In48 Ga12 Zn12 O102", "side_Å": 13.24, "film's_density_g/cm³": 6.37}, "site": "cell 7, site 169 (In4), an O that was chosen at random, apart from its cell's others", "charges": [{"charge": "+1", "start": {"it_is": "a chloride ion", "its_anions": [{"atom": "Cl", "its_metals_(and_how_many_O_each_has)": "In at 2.51 Å (5 O), In at 2.52 Å (5 O), In at 2.64 Å (5 O), In at 2.72 Å (4 O)", "Bader_charge_e": -0.65}]}, "search": "18 relaxations at neighbouring places, 19 NEBs and 7 saddles, some of which may be the same", "hops": [{"hop": "Cl changes places with an O", "its_move_Å": 3.15, "its_metals": {"kept": "In2", "lost": "In2", "gained": "Zn"}, "from_its_site_at_the_start_and_the_end_Å": [0.3, 3.1], "an_O_ends_within_1_Å_of_where_it_was": true, "saddles_on_the_way": 1, "film's_change": {"furthest_move": "Cl by 3.15 Å", "move_over_0.5_Å": "1 Cl, 2 O and 2 In", "bonds_broken": "1 Zn–O", "bonds_made": "3 In–O"}, "saddle": {"its_unstable_mode_moves_most": "Cl", "its_anions": [{"atom": "Cl", "its_metals_(and_how_many_O_each_has)": "In at 2.40 Å (4 O), In at 2.92 Å (5 O), In at 2.97 Å (5 O)", "Bader_charge_e": -0.66}], "atoms_within_3.5_Å_of_the_moving_Cl_xyz": "Cl 0.00 0.00 0.00; In -1.54 0.73 -1.69; O 2.53 -0.59 0.97; O -0.94 2.56 -0.76; O -0.43 -2.79 0.38; In 1.63 -2.37 0.51; In 1.00 2.80 0.10; In 1.44 0.11 2.64; O 1.25 2.09 2.03; Ga -2.03 -2.25 1.22; O 1.75 -2.40 -1.65; Zn -1.44 -2.74 -1.45; O -2.16 -1.14 -2.41", "imaginary_wavenumber_cm⁻¹": 83}, "end": {"it_is": "a chloride ion", "its_anions": [{"atom": "Cl", "its_metals_(and_how_many_O_each_has)": "Zn at 2.36 Å (4 O), In at 2.47 Å (4 O), In at 2.62 Å (5 O)", "Bader_charge_e": -0.63}]}, "end_over_the_start_eV": {"r²SCAN": -1.06, "HSE06": -1.12, "DD-PBE0": -1.13, "HISS": -1.22, "HSE06, relaxed": -1.1}, "barrier_eV": {"r²SCAN": 2.16, "HSE06": 2.29, "DD-PBE0": 2.31, "HISS": 2.63, "HSE06, relaxed": 2.28}, "barrier's_range_across_methods": {"eV": 0.48, "percent_of_their_mean": 20}, "zero-point_change_eV": -0.05, "rates": {"100 °C": {"prefactor_THz": 120.0, "log10_of_the_rate_per_second": {"r²SCAN": -15.1, "HSE06": -16.8, "DD-PBE0": -17.1, "HISS": -21.5, "HSE06, relaxed": -16.7}, "range_in_decades": 6.4}, "250 °C": {"prefactor_THz": 100.0, "log10_of_the_rate_per_second": {"r²SCAN": -6.8, "HSE06": -8.0, "DD-PBE0": -8.3, "HISS": -11.4, "HSE06, relaxed": -8.0}, "range_in_decades": 4.6}, "400 °C": {"prefactor_THz": 94.0, "log10_of_the_rate_per_second": {"r²SCAN": -2.2, "HSE06": -3.2, "DD-PBE0": -3.3, "HISS": -5.7, "HSE06, relaxed": -3.1}, "range_in_decades": 3.6}}}], "barriers_of_the_other_hops_that_were_found,_in_r²SCAN_at_the_lower_cutoff_eV": [3.25], "notes": ["r²SCAN's search also met a minimum 1.06 eV under the start, with the defect 3.2 Å away and 5 of the atoms moved by over 0.5 Å."]}], "note_on_the_runs": "A run of rough relaxations has up to four, with the time of all and the steps of the longest.", "run_times": ["rough r²SCAN relaxations of a search, in our DFT code, 5 runs (174 atoms): 639 to 1,511 s each on 4 vCPUs (AMD EPYC, Intel Xeon).", "rough r²SCAN bands, with their saddles and descents, in our DFT code, 19 runs (174 atoms): 205 to 8,226 s each on 4 vCPUs (AMD EPYC, Intel Xeon).", "r²SCAN saddle search and single point, in our DFT code (174 atoms): 556 s on 8 vCPUs (Intel Xeon).", "single points in HSE06, DD-PBE0, HISS, with the search for lower states, in our DFT code, 2 runs (174 atoms): 45 to 55 s each on one H100.", "HSE06 saddle search and single point, in our DFT code (174 atoms): 39 s on one H100.", "r²SCAN relaxation and single point, in our DFT code (174 atoms): 316 s on 8 vCPUs (Intel Xeon).", "HSE06 relaxation and single point, in our DFT code (174 atoms): 38 s on one H100.", "the whole cell's rough r²SCAN force constants, by finite differences, in our DFT code, 2 runs (174 atoms): 240 to 241 s each on one H100."]}